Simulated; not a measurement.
{"formula": "RbH2Cl3", "space_group": "C2/c", "property": "phonon spectrum", "method": {"name": "harmonic phonons by finite displacements in r²SCAN", "program": "The DFT code for the forces and phonopy 4.13 for the interpolation, with our own scripts for the force constants and sums", "known_error": "In our tests of r²SCAN on insulators without moments, the highest optical frequency at Γ, without any longitudinal shift, was typically 1.3% from the measured one (91 crystals) and the entropy at 298 K 1.2% (62), with nine in ten within about 6 and 4%, but one soft polar mode was 30% too low."}, "notes": ["The force constants are from frozen waves at 6 distinct wavevectors, on a superlattice that is at least 13 Å across.", "The LO–TO splitting is from Born charges and ε∞ found by perturbation theory with r²SCAN.", "The optical frequencies at Γ are without the shift of the longitudinal modes.", "The sums over the modes are given whether or not the crystal survives to each temperature, and leave out anharmonicity and thermal expansion.", "An instability between the calculated wavevectors could be missed, as could a weak one to a uniform strain.", "The Debye temperature is that of a Debye spectrum with the same mean frequency, and can lie far from the usual one, which rests on the sound waves.", "The dispersion's lines are in the reciprocal axes of the conventional cell, and run from Γ up to the wave that doubles the primitive cell. A point with * is interpolated, which is least sure for the lowest branches, and can make a real mode imaginary. At ζ = 0 the longitudinal modes have their shift for that direction.", "Wavevectors q are in the reciprocal axes of the conventional cell.", "The remaining notes are on the crystal's structure and ground state.", "The gap of a halide in r²SCAN is typically 25 to 35% too narrow, by our tests."], "caution": "Some of these results are doubtful; see the notes after them.", "values": {"has_imaginary_modes": null, "highest_frequency_cm-1": 2055, "optical_frequencies_at_gamma_cm-1": [33, 36, 37, 44, 50, 54, 59, 62, 70, 76, 77, 83, 84, 87, 87, 103, 106, 185, 191, 217, 219, 629, 640, 655, 661, 682, 687, 742, 749, 1709, 1736, 1920, 1923], "highest_longitudinal_frequency_at_gamma_cm-1": 2055, "frequencies_at_zone_boundary_cm-1": {"q = (0, 0, 1/2)": [17, 17, 33, 33, 44, 44, 47, 47, 53, 53, 73, 73, 80, 80, 83, 83, 94, 94, 99, 99, 191, 191, 218, 218, 636, 636, 663, 663, 675, 675, 745, 745, 1727, 1727, 1921, 1921], "q = (1, 0, 0)": [19, 35, 36, 42, 46, 47, 51, 58, 60, 66, 70, 71, 76, 80, 82, 83, 95, 95, 104, 108, 193, 217, 218, 230, 623, 649, 666, 670, 674, 687, 728, 734, 1749, 1830, 1963, 2033], "q = (1/2, 1/2, 0)": [23, 28, 37, 37, 46, 49, 52, 54, 58, 62, 64, 70, 73, 74, 80, 84, 85, 99, 106, 109, 188, 202, 226, 231, 628, 648, 664, 667, 675, 685, 738, 738, 1727, 1774, 1964, 2024], "q = (1/2, 1/2, 1/2)": [24, 36, 38, 45, 47, 47, 52, 54, 60, 63, 72, 73, 73, 76, 87, 87, 91, 95, 98, 99, 197, 197, 221, 230, 636, 646, 660, 663, 670, 677, 736, 738, 1744, 1761, 1962, 1992], "q = (1, 0, 1/2)": [41, 41, 47, 47, 50, 50, 54, 54, 64, 64, 67, 67, 80, 80, 85, 85, 94, 94, 98, 98, 207, 207, 226, 226, 647, 647, 658, 658, 675, 675, 730, 730, 1787, 1787, 2002, 2002]}, "dispersion_cm-1": {"(ζ, 0, 0)": {"ζ = 0": [0, 0, 0, 33, 36, 37, 46, 50, 58, 59, 62, 70, 76, 77, 83, 87, 87, 94, 103, 106, 185, 217, 219, 227, 629, 650, 655, 661, 687, 687, 742, 749, 1709, 1897, 1920, 1923], "ζ = 1/2*": [7, 24, 37, 39, 45, 45, 48, 52, 53, 61, 65, 76, 76, 78, 79, 86, 90, 93, 103, 107, 190, 217, 217, 229, 625, 653, 656, 667, 681, 688, 738, 739, 1725, 1848, 1945, 1992], "ζ = 1": [19, 35, 36, 42, 46, 47, 51, 58, 60, 66, 70, 71, 76, 80, 82, 83, 95, 95, 104, 108, 193, 217, 218, 230, 623, 649, 666, 670, 674, 687, 728, 734, 1749, 1830, 1963, 2033]}, "(0, ζ, 0)": {"ζ = 0": [0, 0, 0, 33, 36, 37, 44, 50, 54, 59, 62, 70, 76, 77, 83, 84, 87, 100, 105, 106, 185, 191, 219, 243, 629, 640, 659, 661, 682, 687, 742, 752, 1709, 1736, 1923, 2055], "ζ = 1/2*": [16, 32, 37, 42, 43, 51, 52, 55, 56, 60, 66, 69, 75, 78, 81, 81, 83, 99, 105, 110, 183, 205, 218, 237, 625, 654, 658, 667, 675, 684, 736, 742, 1735, 1771, 1945, 2038], "ζ = 1": [19, 35, 36, 42, 46, 47, 51, 58, 60, 66, 70, 71, 76, 80, 82, 83, 95, 95, 104, 108, 193, 217, 218, 230, 623, 649, 666, 670, 674, 687, 728, 734, 1749, 1830, 1963, 2033]}, "(0, 0, ζ)": {"ζ = 0": [0, 0, 0, 33, 36, 37, 47, 50, 57, 59, 62, 70, 77, 83, 84, 87, 87, 99, 103, 106, 185, 195, 217, 219, 629, 640, 655, 661, 684, 687, 742, 749, 1709, 1748, 1920, 1923], "ζ = 1/4*": [11, 11, 30, 34, 38, 39, 45, 48, 55, 56, 68, 75, 77, 81, 86, 86, 86, 99, 101, 102, 187, 194, 217, 219, 631, 639, 656, 665, 676, 684, 743, 747, 1714, 1742, 1920, 1922], "ζ = 1/2": [17, 17, 33, 33, 44, 44, 47, 47, 53, 53, 73, 73, 80, 80, 83, 83, 94, 94, 99, 99, 191, 191, 218, 218, 636, 636, 663, 663, 675, 675, 745, 745, 1727, 1727, 1921, 1921]}}, "density_of_states": {"bin_width_cm-1": 200, "percent_of_modes": [59, 8, 0, 22, 0, 0, 0, 0, 5, 5, 2]}, "mean_frequency_cm-1": 418, "mean_frequency_by_element_cm-1": {"Rb": 58, "H": 1048, "Cl": 118}, "debye_temperature_of_the_mean_frequency_K": 802, "widest_gap_cm-1": 957, "branch_groups": [{"branches": 20, "range_cm-1": [0, 110], "kinetic_energy_percent": {"Cl": 69, "Rb": 30}}, {"branches": 4, "range_cm-1": [181, 243], "kinetic_energy_percent": {"Cl": 97}}, {"branches": 6, "range_cm-1": [623, 689], "kinetic_energy_percent": {"H": 98}}, {"branches": 2, "range_cm-1": [728, 752], "kinetic_energy_percent": {"H": 98}}, {"branches": 4, "range_cm-1": [1709, 2055], "kinetic_energy_percent": {"H": 96}}], "zero_point_energy_meV_per_atom": 77.7, "vibrational_free_energy_meV_per_atom": {"50 K": 76, "100 K": 69, "200 K": 46, "298 K": 13, "600 K": -120, "1000 K": -349}, "vibrational_entropy_J_per_K_mol_atoms": {"50 K": 8.4, "100 K": 17.1, "200 K": 27.8, "298 K": 35.0, "600 K": 49.1, "1000 K": 60.6}, "isochoric_heat_capacity_J_per_K_mol_atoms": {"50 K": 10.6, "100 K": 14.2, "200 K": 16.9, "298 K": 18.7, "600 K": 21.7, "1000 K": 23.3}, "isochoric_specific_heat_at_298_K_J_per_g_K": 0.58, "mean_on_site_force_constant_N_per_m": {"Rb": 21, "H": 85, "Cl": 94}, "rms_displacement_along_one_axis_at_298_K_Å": null, "rms_displacement_along_one_axis_at_0_K_Å": null, "rms_displacement_by_axis_at_298_K_Å": null}, "structure": {"cell": {"a": 11.002, "b": 8.003, "c": 7.123, "beta": 112.91}, "sites": [["Rb", "4e", 0, 0.2308, 0.25], ["H", "8f", 0.1206, 0.332, 0.7286], ["Cl", "4e", 0, 0.8214, 0.25], ["Cl", "8f", 0.1972, 0.4456, 0.6803]], "relaxed_in": "r²SCAN", "starting_structure": "a guess, made by putting other elements into another crystal's structure, and relaxing or resizing it with learned potentials"}, "ground_state": {"method": "r²SCAN", "program": "dft", "energy_above_hull_meV_per_atom": 2, "magnetic_order": "none"}, "notes_on_the_results": {"notes": ["The zone's boundary is listed only where a wave doubles the cell. The softest mode there has 59% of its kinetic energy on Cl and 39% on Rb.", "A mode at Γ or on the zone's boundary is too soft, beside the calculation's noise, to be sure of its frequency or that it's real, so the displacements are unsettled and may be far off, and the sums at 50 to 200 K are less sure than the rest."]}, "run_times": {"this_property": ["r²SCAN single point, 21 runs (12 atoms, 48 k-points): 8 to 33 s each on 4 vCPUs (Intel Xeon), summing to 8.0 min.", "r²SCAN single point, 64 runs (24 atoms, 24 k-points): 5 to 17 s each on 16 vCPUs, summing to 11 min.", "r²SCAN DFPT permittivity and Born charges with their ground state (12 atoms, 36 k-points, further k-points of its own for the field's response): 13 s on 16 vCPUs (Intel Xeon).", "phonopy, phonon spectrum and thermal properties from given force constants (12 atoms): 7 s on 4 vCPUs (Intel Xeon).", "phonopy, phonon density of states from given force constants (12 atoms): 4 s on 4 vCPUs (Intel Xeon).", "phonopy, phonon dispersion from given force constants (12 atoms): 2 s on 4 vCPUs (Intel Xeon).", "Together these used 3.6 vCPU-hours."]}}